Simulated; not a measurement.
{"film": "amorphous In₂O₃ (in cells of 150 atoms)", "defect": "an oxygen vacancy", "series": "Oxygen vacancies in amorphous In₂O₃ (in cells of 150 atoms), from site to site", "method": "Plane-wave PAW DFT in our DFT code, at the one k-point (¼, ¼, ¼) and at the film's own fixed lattice. r²SCAN found the structures, with the middle of a smooth cutoff at 330 eV in the searches and then at 540 eV. HSE06, DD-PBE0 and HISS are single points at those structures, at 510 eV. DD-PBE0 has 1/ε∞ = 0.238 of exact exchange, by the film's calculated ε∞, and HISS is a double range-separated hybrid. An even number of electrons was relaxed without spin, and then tested for a lower magnetic state in r²SCAN, but in the hybrids only at saddles with a narrow gap. \"HSE06, relaxed\" is no single point, but has each structure converged again in HSE06. At each charge DFT relaxed starting structures about the site, and for a full shell that stayed there a learned potential proposed more. The lowest form at the site was taken, which needn't be the lowest in the cell. Where hops were searched, it then settled, step by step, into any lower minimum that it reaches with its electrons kept, either over less than 0.2 eV or, if that minimum is no hop away, by a way no higher than its lowest hop. Values are for the settled form unless they say otherwise. A vacancy lies at that O site of the perfect film which is left over when all O are matched to those by the least movement, so it can move while trapped electrons stay on some of the same metals. An ionised one often settles at another site, and its main level then includes that move. Annealing, which wasn't done, would let an ionised one find lower sites and the glass close up further about it, and so raise its levels. Where no other start held two electrons, some moved metals or an O by 1 to 3 Å to make room for them, and how fast such a form arises is unknown. A hop moves an O or H by over 1.5 Å to another site, or changes what an H is bonded to. It keeps any trapped electrons at every minimum and saddle on its way, and in r²SCAN has a barrier back of at least 0.15 eV. Its barrier is r²SCAN's highest saddle over the start, with no zero-point energy or correction for images. Where it has several, those within 0.1 eV of that one were tested too, and some lower ones, as where its prefactor is large. Its rate adds the waiting time over any of them that lengthens the wait by a quarter or more in some method. An untested one may still be the slowest. A rate is along that one way, and counts no time in any minimum but the start. A hop's end may fall further. A single hop may be undone, so these aren't the activation energies of diffusion. Climbing-image nudged elastic bands (NEBs) ran towards the likeliest neighbouring minima. A saddle was sought at each hump, and any that converged was relaxed down both sides, until saddles, or NEBs with no hump, joined the two ends, or a few rounds had run. The lowest hops found are given, with each sort of end in turn. Rates are from harmonic transition-state theory with quantum modes and no thermal expansion, times Skodje and Truhlar's tunnelling factor for a parabolic barrier. A prefactor is one saddle's rate divided by exp(−barrier/kT), so it includes the zero-point energy, which the barrier leaves out. Every method's rate has r²SCAN's prefactor, in which any other mode within 15 cm⁻¹ of zero counts as 15. The modes are the whole cell's, at the lower cutoff. Structures and charges are r²SCAN's. A metal counts as bonded to O and to H within 2.65 and 2.45 Å for In. A bond to O is broken or made if it passes that by 0.15 Å on both sides. Coordinates are in Å from the O, the vacant site, the H or the middle of two H.", "film's_making": "The film is modelled by 6 cubic and periodic cells of 150 atoms, with no surface and no hydrogen of their own. They're fully oxidised (In at +3), so no cation dopes them, and they have no carriers. A learned potential cooled each from a melt, at 30 K/ps from 1,900 to 700 K, at no pressure. 6 more of this film's cells were dropped for beginning to crystallise. r²SCAN relaxed the cells to zero pressure, though a cube keeps a shear stress, mostly of 1 to 2 GPa, and aged them: it put a vacancy (neutral, and +2) or a proton at each O, or a hydride beside each metal atom, relaxed, undid that and relaxed again, and kept forms that were over 0.04 eV lower with no O–O or metal–metal bond. A wider search can still find lower ones. A sputtered or ALD film isn't made so, and its structure may differ.", "known_errors": "A random sample of defects was repeated, across some tens of amorphous oxides of In or Sn with various other cations. At the same structures, 55 r²SCAN barriers differed in VASP by 0.04 eV (root mean square; 5% of their mean). Against the RPA at the same structures, 227 barriers differed by 14% of their mean in r²SCAN, 8% in HSE06, 7% in DD-PBE0 and 18% in HISS (root mean squares). On average r²SCAN's were 7% lower, and HISS's 7% higher. The following tests are of the same methods in amorphous In–Ga–Zn oxides, and not in this film. At 34 sites r²SCAN's search was repeated with twice the effort and another seed. Of their 50 lowest barriers, 37 stayed within 0.05 eV. The rest moved by a median of 24%, and three several-fold, mostly as the defect began in another form. At the full cutoff and with opposite finite differences, 12 hops' r²SCAN prefactors moved by 0.08 of a decade (root mean square; 20%), but the harmonic approximation itself wasn't tested. Converged again in cells eight times as large, in r²SCAN at the lower cutoff, 61 barriers moved by 0.10 eV (root mean square; 12% of their mean), and most where the defect rearranges the film widely. Nine more had saddles whose filled level lay over r²SCAN's conduction edge or within 0.3 eV of it, and at least four of those ionised. Even with their electrons kept at the defect, the nine fell by 25% on average (17% in HSE06 at those structures), and two by over 75%. ", "lab_check": "Nothing that this method gives for defects in this film has been checked against measurements. Against six measured amorphous oxides with Sn or Mg, HSE06's gaps were on average 31% too narrow, and HISS's and DD-PBE0's 12 and 15% off (root mean squares). What follows is of the same method in oxides of In, Ga and Zn alone. We found no measured barrier or rate that is known to be this defect's, so these values are unchecked. Models of films' anneals and transistors' drift that were built on like calculations have missed their tests against measurements.", "cell": {"atoms": "In60 O90", "side_Å": 12.61, "film's_density_g/cm³": 7.01}, "site": "cell 2, site 101 (In4), an O that was chosen at random, apart from its cell's others", "charges": [{"charge": "+2", "start": {"vacant_O_site_in_the_perfect_film,_which_isn't_the_chosen_one": {"its_metals_(and_how_many_O_each_has)": "In at 2.13 Å (5 O), In at 2.19 Å (6 O), In at 2.19 Å (6 O), In at 2.33 Å (7 O)", "Bader_charge_e": -1.29, "electron's_potential_energy_over_the_mean_at_O_eV": 0.21}}, "search": "24 relaxations at neighbouring places, 35 NEBs and 38 saddles", "hops": [{"hop": "the vacancy moves", "saddles_on_the_way": 3, "film's_change": {"furthest_move": "O by 2.33 Å", "move_over_0.5_Å": "6 O and 2 In", "bonds_broken": "11 In–O", "bonds_made": "9 In–O"}, "saddle": {"its_unstable_mode_moves_most": "O", "moving_O's_metals": "In at 2.08 Å (6 O), In at 2.12 Å (6 O), In at 2.50 Å (6 O), In at 2.59 Å (6 O)", "atoms_within_3.5_Å_of_the_moving_O_xyz": "O 0.00 0.00 0.00; In -0.82 1.30 -1.40; In 1.74 -1.16 0.29; In -0.71 1.54 1.84; O -2.10 -0.11 1.50; In -1.48 -2.07 0.49; O 0.31 -2.30 1.49; O -0.95 2.81 0.11; O 1.84 -1.35 -1.94; O 0.98 1.87 -2.31; O 3.17 0.41 -0.29; In -0.14 -1.79 -2.66; O -2.78 0.36 -1.65; O 2.19 -0.48 2.37; O -0.52 -3.14 -1.19", "imaginary_wavenumber_cm⁻¹": 128}, "end": {"metals_about_the_emptied_site": "In4"}, "end_over_the_start_eV": {"r²SCAN": -0.2, "HSE06": -0.31, "DD-PBE0": -0.3, "HISS": -0.46, "HSE06, relaxed": -0.31}, "barrier_eV": {"r²SCAN": 0.88, "HSE06": 0.81, "DD-PBE0": 0.82, "HISS": 0.75, "HSE06, relaxed": 0.8}, "barrier's_range_across_methods": {"eV": 0.13, "percent_of_their_mean": 16}, "zero-point_change_eV": 0.02, "rates": {"100 °C": {"prefactor_THz": 2.3, "log10_of_the_rate_per_second": {"r²SCAN": 0.5, "HSE06": 1.4, "DD-PBE0": 1.3, "HISS": 2.3, "HSE06, relaxed": 1.6}, "range_in_decades": 1.8}, "250 °C": {"prefactor_THz": 2.7, "log10_of_the_rate_per_second": {"r²SCAN": 4.0, "HSE06": 4.6, "DD-PBE0": 4.5, "HISS": 5.2, "HSE06, relaxed": 4.8}, "range_in_decades": 1.3}, "400 °C": {"prefactor_THz": 2.9, "log10_of_the_rate_per_second": {"r²SCAN": 5.9, "HSE06": 6.4, "DD-PBE0": 6.3, "HISS": 6.9, "HSE06, relaxed": 6.5}, "range_in_decades": 1.0}}}, {"hop": "the vacancy moves", "saddles_on_the_way": 3, "film's_change": {"furthest_move": "O by 2.19 Å", "move_over_0.5_Å": "6 O and 2 In", "bonds_broken": "10 In–O", "bonds_made": "8 In–O"}, "saddle": {"its_unstable_mode_moves_most": "O", "moving_O's_metals": "In at 2.07 Å (6 O), In at 2.12 Å (6 O), In at 2.54 Å (6 O), In at 2.55 Å (6 O)", "atoms_within_3.5_Å_of_the_moving_O_xyz": "O 0.00 0.00 0.00; In -0.82 1.32 -1.37; In 1.77 -1.13 0.26; In -0.71 1.58 1.86; In -1.45 -2.04 0.50; O -2.09 -0.08 1.51; O 0.34 -2.27 1.50; O -0.96 2.83 0.12; O 1.87 -1.33 -1.94; O 1.01 1.88 -2.28; In -0.09 -1.83 -2.65; O 3.20 0.45 -0.32; O -2.77 0.41 -1.66; O 2.23 -0.41 2.34; O -0.50 -3.13 -1.16", "imaginary_wavenumber_cm⁻¹": 130}, "end": {"metals_about_the_emptied_site": "In4"}, "end_over_the_start_eV": {"r²SCAN": 0.44, "HSE06": 0.4, "DD-PBE0": 0.4, "HISS": 0.38, "HSE06, relaxed": 0.37}, "barrier_eV": {"r²SCAN": 0.89, "HSE06": 0.76, "DD-PBE0": 0.77, "HISS": 0.65, "HSE06, relaxed": 0.73}, "barrier's_range_across_methods": {"eV": 0.24, "percent_of_their_mean": 31}, "zero-point_change_eV": 0.04, "rates": {"100 °C": {"prefactor_THz": 2.9, "log10_of_the_rate_per_second": {"r²SCAN": 0.5, "HSE06": 2.2, "DD-PBE0": 2.1, "HISS": 3.7, "HSE06, relaxed": 2.5}, "range_in_decades": 3.2}, "250 °C": {"prefactor_THz": 3.7, "log10_of_the_rate_per_second": {"r²SCAN": 4.0, "HSE06": 5.2, "DD-PBE0": 5.2, "HISS": 6.3, "HSE06, relaxed": 5.5}, "range_in_decades": 2.3}, "400 °C": {"prefactor_THz": 4.1, "log10_of_the_rate_per_second": {"r²SCAN": 6.0, "HSE06": 6.9, "DD-PBE0": 6.8, "HISS": 7.7, "HSE06, relaxed": 7.1}, "range_in_decades": 1.8}}}, {"hop": "the vacancy moves", "saddles_on_the_way": 4, "at_the_highest": "a rearrangement on the way", "film's_change": {"furthest_move": "O by 2.15 Å", "move_over_0.5_Å": "4 O and 1 In", "bonds_broken": "6 In–O", "bonds_made": "6 In–O"}, "saddle": {"its_unstable_mode_moves_most": "O", "moving_O's_metals": "In at 2.19 Å (6 O), In at 2.25 Å (6 O), In at 2.26 Å (6 O)", "atoms_within_3.5_Å_of_the_moving_O_xyz": "O 0.00 0.00 0.00; In 1.01 -1.86 0.56; In -0.04 2.00 -1.02; In -2.02 -0.71 -0.71; In 1.45 -0.66 -2.27; O -1.13 -2.53 0.24; In -1.09 1.01 2.36; O -1.89 1.03 -1.84; O -2.38 -0.39 1.49; O 1.89 2.13 0.32; O 2.69 -1.10 -0.46; O 0.60 1.31 -2.98", "imaginary_wavenumber_cm⁻¹": 144}, "end": {"metals_about_the_emptied_site": "In4"}, "end_over_the_start_eV": {"r²SCAN": 0.7, "HSE06": 0.64, "DD-PBE0": 0.64, "HISS": 0.61, "HSE06, relaxed": 0.63}, "barrier_eV": {"r²SCAN": 0.91, "HSE06": 0.89, "DD-PBE0": 0.89, "HISS": 0.9, "HSE06, relaxed": 0.87}, "barrier's_range_across_methods": {"eV": 0.04, "percent_of_their_mean": 4}, "zero-point_change_eV": 0.02, "rates": {"100 °C": {"prefactor_THz": 1.3, "log10_of_the_rate_per_second": {"r²SCAN": -0.1, "HSE06": 0.2, "DD-PBE0": 0.1, "HISS": 0.0, "HSE06, relaxed": 0.4}, "range_in_decades": 0.5}, "250 °C": {"prefactor_THz": 1.4, "log10_of_the_rate_per_second": {"r²SCAN": 3.4, "HSE06": 3.6, "DD-PBE0": 3.6, "HISS": 3.5, "HSE06, relaxed": 3.8}, "range_in_decades": 0.4}, "400 °C": {"prefactor_THz": 1.5, "log10_of_the_rate_per_second": {"r²SCAN": 5.4, "HSE06": 5.5, "DD-PBE0": 5.5, "HISS": 5.5, "HSE06, relaxed": 5.7}, "range_in_decades": 0.3}}}]}], "note_on_the_runs": "A run of rough relaxations has up to four, with the time of all and the steps of the longest.", "run_times": ["rough r²SCAN relaxations of a search, in our DFT code, 9 runs (149 atoms): 310 to 908 s each on 4 vCPUs (AMD EPYC, Intel Xeon).", "rough r²SCAN bands, with their saddles and descents, in our DFT code, 35 runs (149 atoms): 119 to 2,358 s each on 4 vCPUs (AMD EPYC, Intel Xeon).", "r²SCAN saddle search and single point, in our DFT code, 3 runs (149 atoms): 264 to 273 s each on 8 vCPUs (AMD EPYC).", "single points in HSE06, DD-PBE0, HISS, with the search for lower states, in our DFT code, 6 runs (149 atoms): 503 to 787 s each on 16 vCPUs (AMD EPYC, Intel Xeon).", "HSE06 saddle search and single point, in our DFT code, 3 runs (149 atoms): 588 to 679 s each on 16 vCPUs (AMD EPYC).", "r²SCAN relaxation and single point, in our DFT code, 3 runs (149 atoms): 214 to 228 s each on 8 vCPUs (AMD EPYC).", "HSE06 relaxation and single point, in our DFT code, 3 runs (149 atoms): 295 to 379 s each on 16 vCPUs (AMD EPYC).", "the whole cell's rough r²SCAN force constants, by finite differences, in our DFT code, 5 runs (149 atoms): 138 to 199 s each on one H100.", "single points in r²SCAN, HSE06, DD-PBE0, HISS, with the search for lower states, in our DFT code, 2 runs (149 atoms): 34 to 39 s each on one H100."]}